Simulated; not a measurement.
{"reaction": "SiCl3(CH2CH2CH3) + cyclo[OSiH2OSiH2OSiH2OSiH2] → SiCl2(CH2CH2CH3)(OSiH2OSiH2OSiH2OSiH2Cl)", "site": "cyclo[OSiH2OSiH2OSiH2OSiH2] stands for a siloxane ring of four Si. The surface is silica.", "what": "Exchange, which opens the ring. It breaks Si–Cl and Si–O, and makes Si–O and Si–Cl.", "about": "In area-selective deposition, unwanted growth often starts at a few sites or flaws of the surface that should stay bare. This is one first reaction at such a site, of a precursor, a fragment of one, an inhibitor, a co-reactant or a by-product. The second reactant is a small molecule that stands for one site of a surface, and its other groups only cap the bonds that would go on into the solid. It's free in the gas, so it lacks the solid's stiffness, crowding and neighbouring sites, and a cap that bends round and binds can set a value or a trend. Each molecule is taken as a monomer, though some dimerise, as many of Al's do. The entropies and rates are those of two free molecules, so they don't give a chance of sticking to a surface. The reaction was listed by rule, so the same pair may react faster in another way, and its molecules may never have been made. A complex may be held by a cap, and needn't be the lowest. Formulas show which atoms were joined at the start, and no multiple bonds.", "method": {"program": "PySCF 2.15.1, in Gaussian basis sets with density fitting. Elements beyond Kr have scalar-relativistic core potentials, and lighter ones no relativity.", "search": "The learned potential OrbMol-v2 searched each molecule's shapes, conformers and spins. It sought the path from random guesses with the bonds half made, and by drawing the free molecules together, and followed each saddle down on both sides. Isomers of one complex are taken to interconvert freely.", "structures": "The lowest few forms of each molecule and the lowest path's saddles were relaxed in ωB97X-D3(BJ), in def2-TZVP with def2-SVP on C and H. So were that path's intermediates, and the reactants' complex and the deepest one where the potential binds them by over 34 kJ/mol, in one whole spin. That functional also gave the harmonic vibrations (by finite differences), the dipoles, the Mayer bond orders and the Hirshfeld charges, whose free atoms are spherical, spin-restricted Hartree–Fock ones.", "energies": "Single points on those structures in def2-TZVPD, with no counterpoise correction. ωB97M-V is the main method, and each molecule has the spin that is lowest in it. Open shells are unrestricted, and so is a singlet saddle, pair's complex or molecule with a partly filled d shell, where ωB97X-D3(BJ) finds that lower. Those states were tested for stability only in that functional, from which the others start. The d⁰ molecules of Cr, Ru and Os were tested too, unless a doubt says otherwise, but are taken as open shells only where all four functionals prefer that by 8 kJ/mol or more, since exact exchange favours it. Other singlet molecules are restricted and untested. r²SCAN has no exact exchange, and usually puts barriers too low. Spin–orbit coupling is left out, but for the levels of free O, OH and halogen atoms, which are from separate first-order PBE0 runs in our DFT code.", "thermal_terms": "Ideal gases at 1 bar, of rigid rotors with unscaled harmonic vibrations, each in one conformer. The entropy of modes under about 100 cm⁻¹ is damped by Grimme's formula. All the methods share these terms.", "rates": "Transition-state theory from the free reactants over each saddle, with Eckart's tunnelling. That is in series with their meeting, as hard spheres 5 Å across, and with the products' parting, by detailed balance with such a meeting (or for a single product, with its falling apart at kT/h). They're forward rates, in the limit of high pressure, with any complex in a steady state. An error of 10 kJ/mol changes one eightfold at 300 °C. The shared entropies' error can be tenfold too, and isn't in the spread."}, "known_errors": ["Against measurements on small molecules, ωB97M-V missed three of our five marks. Its reaction enthalpies are off by 7 kJ/mol on average (8%) in 27 cases with no transition metal, which passed, and by 20 (24%) in 14 with one, which missed. Its 16 rates of abstraction are off threefold on average, which passed. Its 12 other rates are off twentyfold, and their changes between like cases by 106%, which missed. The worst are its only two of transition metals: Ti(NMe2)4 with NH3 is ten million times too slow, for no known reason, and Fe(CO)4 with H2, which changes spin, 20,000 times too fast. Its 20 activation energies are off by 7 kJ/mol (42%), which missed. In that order CCSD(T), which lacks that Ti case, is off by 6%, 16%, elevenfold, eightfold and 21%. Four more cases have no calculated rate. Nearly all the rates are of silanes and germanes, and none is of Mo, W, Ru, Rh or Ir, nor of an exchange between centres, a silylation, an addition to an oxo or a transfer of O.", "In 47 random cases with a rate, most of them small, a separate search from other random starts gave one over ten times higher in 1 (2%), by 300,000 times, and over ten times lower in 2.", "DFT refines only the potential's lowest saddle for a stage, unless that fails. ", "No site's model was checked against a measurement on a surface. So a small difference between two sites may be chance."], "molecules": {"SiCl3(CH2CH2CH3)": {"spin": "singlet", "reacting_bonds": ["Si–Cl 2.04 Å, order 1.20"], "charges_e": ["Si +0.36"], "dipole_D": 2.25, "symmetry_number": 1}, "cyclo[OSiH2OSiH2OSiH2OSiH2]": {"spin": "singlet", "reacting_bonds": ["Si–O 1.63 Å, order 1.12"], "charges_e": ["Si +0.50"], "dipole_D": 0.0, "symmetry_number": 4}, "SiCl2(CH2CH2CH3)(OSiH2OSiH2OSiH2OSiH2Cl)": {"spin": "singlet", "reacting_bonds": ["Si–O 1.63 Å, order 1.15", "Si–Cl 2.05 Å, order 1.16"], "charges_e": ["Si +0.43", "Si +0.41"], "dipole_D": 1.08, "symmetry_number": 1}}, "the_parted_bond_in_the_product": "Si–Cl 6.00 Å, order 0.00", "reaction_enthalpy_at_298_K_kJ_mol": {"ωB97M-V": -33.6, "PW6B95-D3(BJ)": -38.5, "PBE0-D3(BJ)": -33.3, "r²SCAN-D4": -29.7, "range": "8.8 kJ/mol, 26% of their mean size", "signs": "agree"}, "of_which_zero_point_kJ_mol": 4.0, "reaction_entropy_at_298_K_J_mol_K": -178.9, "ωB97M-V_reaction_free_energy_at_1_bar_kJ_mol": {"100 °C": 34.3, "200 °C": 53.8, "300 °C": 73.2, "400 °C": 92.6}, "paths": [{"whole_spin": "singlet", "tries": 208, "path": "The lowest found. A lower one may exist.", "stages": [{"imaginary_mode_cm-1": "65i", "enthalpy_over_the_free_reactants_at_298_K_kJ_mol": {"ωB97M-V": 99.4, "PW6B95-D3(BJ)": 93.6, "PBE0-D3(BJ)": 99.9, "r²SCAN-D4": 110.3, "range": "16.7 kJ/mol, 17% of their mean size", "signs": "agree"}, "of_which_zero_point_kJ_mol": 7.0, "entropy_at_298_K_J_mol_K": -220.8, "parting": ["Si–Cl 2.64 Å, order 0.37", "Si–O 1.83 Å, order 0.63"], "forming": ["Si–O 1.74 Å, order 0.84", "Si–Cl 2.35 Å, order 0.65"], "charge_on_the_first_reactants_atoms_e": -0.01, "structure_Å": "C 0.00 0.00 0.00; H 0.52 0.66 -0.71; H 0.70 -0.23 0.82; H -0.23 -0.94 -0.52; C -1.27 0.66 0.53; H -1.01 1.60 1.04; H -1.93 0.92 -0.31; C -2.03 -0.25 1.51; H -1.37 -0.56 2.34; H -2.38 -1.16 0.99; Si -3.54 0.54 2.23; Cl -1.81 1.63 3.90; Cl -4.43 -0.28 3.86; Cl -4.97 0.13 0.75; O -5.87 3.28 0.62; Si -7.37 2.98 1.22; H -8.25 4.04 0.66; H -7.81 1.63 0.82; O -7.33 3.07 2.84; Si -6.51 4.03 3.90; H -6.64 3.43 5.24; H -7.07 5.40 3.84; O -4.94 4.11 3.44; Si -3.57 3.18 3.79; H -4.03 2.56 5.03; H -2.55 4.23 3.65; O -3.82 2.26 2.22; Si -4.28 3.19 0.83; H -3.63 2.53 -0.30; H -3.68 4.51 1.11"}]}], "rates": {"°C": [100, 200, 300, 400], "log10_rate_constant_cm3_per_molecule_and_s": {"ωB97M-V": [-31.8, -28.6, -26.5, -25.0], "PW6B95-D3(BJ)": [-31.0, -28.0, -26.0, -24.5], "PBE0-D3(BJ)": [-31.9, -28.7, -26.5, -25.0], "r²SCAN-D4": [-33.3, -29.8, -27.5, -25.8], "range": [2.3, 1.8, 1.5, 1.3]}, "ωB97M-V_log10_chance_per_collision": [-22.2, -19.0, -17.0, -15.5], "ωB97M-V_limited_at_300_°C_by": "a saddle", "ωB97M-V_tunnelling_factor_at_the_highest_saddle": [1.0, 1.0, 1.0, 1.0]}, "doubts": ["Some of these results are doubtful; see the notes after them."], "notes_on_the_results": {"doubts": ["On the potential the singlet saddle's descent towards the reactants stops in a strained form, about 95 kJ/mol over them. The way between the two wasn't sought, so the barrier may be higher."]}, "run_times": ["search over shapes, conformers and spins, with the learned potential OrbMol-v2, 2 runs (14 to 16 atoms): 26 to 45 s each on 4 vCPUs (AMD EPYC, Intel Xeon).", "ωB97X-D3(BJ) relaxations and vibrations, and single points in four functionals, in PySCF (14 atoms): 528 s on 8 vCPUs (AMD EPYC).", "ωB97X-D3(BJ) relaxations and vibrations, and single points in four functionals, in PySCF (16 atoms): 630 s on 16 vCPUs (AMD EPYC).", "search over shapes, conformers and spins, with the learned potential OrbMol-v2 (30 atoms): 451 s on 16 vCPUs (AMD EPYC).", "ωB97X-D3(BJ) relaxations and vibrations, and single points in four functionals, in PySCF (30 atoms): 4,402 s on 32 vCPUs (AMD EPYC).", "search for a reaction's path, with the learned potential OrbMol-v2, 2 runs (30 atoms): 1,248 to 1,586 s each on 16 vCPUs (AMD EPYC).", "ωB97X-D3(BJ) saddle search and vibrations, and single points in four functionals, in PySCF (30 atoms): 5,280 s on 32 vCPUs (AMD EPYC)."]}